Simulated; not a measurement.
{"film": "amorphous Ga–Sn–Zn oxide (Ga:Sn:Zn = 1:2:4)", "defect": "one H in an oxygen vacancy", "series": "Single H atoms in oxygen vacancies in amorphous Ga–Sn–Zn oxide (Ga:Sn:Zn = 1:2:4), from site to site", "method": "Plane-wave PAW DFT in our DFT code, at the one k-point (¼, ¼, ¼) and at the film's own fixed lattice. r²SCAN found the structures, with the middle of a smooth cutoff at 330 eV in the searches and then at 540 eV. HSE06, DD-PBE0 and HISS are single points at those structures, at 510 eV. DD-PBE0 has 1/ε∞ = 0.275 of exact exchange, by the film's calculated ε∞, and HISS is a double range-separated hybrid. An even number of electrons was relaxed without spin, and then tested for a lower magnetic state in r²SCAN, but in the hybrids only at saddles with a narrow gap. \"HSE06, relaxed\" is no single point, but has each structure converged again in HSE06. At each charge DFT relaxed starting structures about the site, and for a full shell that stayed there a learned potential proposed more. The lowest form at the site was taken, which needn't be the lowest in the cell. Where hops were searched, it then settled, step by step, into any lower minimum that it reaches with its electrons kept, either over less than 0.2 eV or, if that minimum is no hop away, by a way no higher than its lowest hop. Values are for the settled form unless they say otherwise. Only forms with the H on metal were searched, and a hydroxyl beside trapped electrons may lie lower, as one did by 1.1 eV in r²SCAN in a cell of amorphous SnO₂. Further electrons count as the defect's if a metal within 4.2 Å of the H has a good share of them, so their trap may be a new bond beside it. Some starts at −1 moved metals, an O or the H by 1 to 3 Å to make room for one, and how fast such a form arises is unknown. The learned potential followed up only the first round of those starts, and only where that gave a new or lower form. A hop moves an O or H by over 1.5 Å to another site, or changes what an H is bonded to. It keeps any trapped electrons at every minimum and saddle on its way, and in r²SCAN has a barrier back of at least 0.15 eV. Its barrier is r²SCAN's highest saddle over the start, with no zero-point energy or correction for images. Where it has several, those within 0.1 eV of that one were tested too, and some lower ones, as where its prefactor is large. Its rate adds the waiting time over any of them that lengthens the wait by a quarter or more in some method. An untested one may still be the slowest. A rate is along that one way, and counts no time in any minimum but the start. A hop's end may fall further. A single hop may be undone, so these aren't the activation energies of diffusion. Climbing-image nudged elastic bands (NEBs) ran towards the likeliest neighbouring minima. A saddle was sought at each hump, and any that converged was relaxed down both sides, until saddles, or NEBs with no hump, joined the two ends, or a few rounds had run. The lowest hops found are given, with each sort of end in turn. Rates are from harmonic transition-state theory with quantum modes and no thermal expansion, times Skodje and Truhlar's tunnelling factor for a parabolic barrier. A prefactor is one saddle's rate divided by exp(−barrier/kT), so it includes the zero-point energy, which the barrier leaves out. Every method's rate has r²SCAN's prefactor, in which any other mode within 15 cm⁻¹ of zero counts as 15. The modes are the whole cell's, at the lower cutoff. Structures and charges are r²SCAN's. A metal counts as bonded to O and to H within 2.35 and 2.2 Å for Ga, 2.6 and 2.35 Å for Sn and 2.5 and 2.25 Å for Zn. A bond to O is broken or made if it passes that by 0.15 Å on both sides. Coordinates are in Å from the O, the vacant site, the H or the middle of two H.", "film's_making": "The film is modelled by 6 cubic and periodic cells of 165 atoms, with no surface and no hydrogen of their own. They're fully oxidised (Ga at +3, Sn at +4, Zn at +2), so no cation dopes them, and they have no carriers. A learned potential cooled each from a melt, at 30 K/ps from 1,900 to 700 K, at no pressure. Its cations began mixed at random, and cells so small can't show whether they would separate. r²SCAN relaxed the cells to zero pressure, though a cube keeps a shear stress, mostly of 1 to 2 GPa, and aged them: it put a vacancy (neutral, and +2) or a proton at each O, or a hydride beside each metal atom, relaxed, undid that and relaxed again, and kept forms that were over 0.04 eV lower with no O–O or metal–metal bond. A wider search can still find lower ones. A sputtered or ALD film isn't made so, and its structure may differ.", "known_errors": "A random sample of defects was repeated, across some tens of amorphous oxides of In or Sn with various other cations. At the same structures, 55 r²SCAN barriers differed in VASP by 0.04 eV (root mean square; 5% of their mean). Against the RPA at the same structures, 227 barriers differed by 14% of their mean in r²SCAN, 8% in HSE06, 7% in DD-PBE0 and 18% in HISS (root mean squares). On average r²SCAN's were 7% lower, and HISS's 7% higher. The following tests are of the same methods in amorphous In–Ga–Zn oxides, and not in this film. At 34 sites r²SCAN's search was repeated with twice the effort and another seed. Of their 50 lowest barriers, 37 stayed within 0.05 eV. The rest moved by a median of 24%, and three several-fold, mostly as the defect began in another form. At the full cutoff and with opposite finite differences, 12 hops' r²SCAN prefactors moved by 0.08 of a decade (root mean square; 20%), but the harmonic approximation itself wasn't tested. Converged again in cells eight times as large, in r²SCAN at the lower cutoff, 61 barriers moved by 0.10 eV (root mean square; 12% of their mean), and most where the defect rearranges the film widely. Nine more had saddles whose filled level lay over r²SCAN's conduction edge or within 0.3 eV of it, and at least four of those ionised. Even with their electrons kept at the defect, the nine fell by 25% on average (17% in HSE06 at those structures), and two by over 75%.", "lab_check": "Nothing that this method gives for defects in this film has been checked against measurements. Against six measured amorphous oxides with Sn or Mg, HSE06's gaps were on average 31% too narrow, and HISS's and DD-PBE0's 12 and 15% off (root mean squares). What follows is of the same method in oxides of In, Ga and Zn alone. We found no measured barrier or rate that is known to be this defect's, so these values are unchecked. Models of films' anneals and transistors' drift that were built on like calculations have missed their tests against measurements.", "cell": {"atoms": "Ga10 Sn20 Zn40 O95", "side_Å": 12.71, "film's_density_g/cm³": 5.86}, "site": "cell 4, site 130 (Ga2Sn), an O that was chosen at random, apart from its cell's others", "charges": [{"charge": "+1", "start": {"vacant_O_site_in_the_perfect_film,_which_isn't_the_chosen_one": {"its_metals_(and_how_many_O_each_has)": "Zn at 1.93 Å (5 O), Zn at 2.02 Å (4 O), Sn at 2.03 Å (6 O), Zn at 2.24 Å (5 O)", "Bader_charge_e": -1.29, "electron's_potential_energy_over_the_mean_at_O_eV": 0.28}, "hydrogen_is": "H on metal", "hydrogen": [{"nearest_O_Å": 2.46, "its_metals": "Ga at 1.59 Å (3 O), Zn at 1.89 Å (5 O)", "Bader_charge_e": -0.45}]}, "search": "108 relaxations at neighbouring places, 34 NEBs and 40 saddles", "ionising": "It can give electrons to the conduction band, as it becomes a hydroxyl. In r²SCAN the lowest such way found has its top 0.88 eV over the start. That is only an upper bound, and has no rate, since the band lies well over its true edge at this k-point.", "hops": [{"hop": "H moves among the metals", "saddles_on_the_way": 3, "H_moves_Å": [2.31], "film's_change": {"furthest_move": "O by 1.34 Å", "move_over_0.5_Å": "4 O, 3 Zn, 2 Ga and 1 Sn", "bonds_broken": "1 Ga–O, 1 Sn–O and 3 Zn–O", "bonds_made": "2 Ga–O, 1 Sn–O and 3 Zn–O"}, "saddle": {"its_unstable_mode_moves_most": "H", "hydrogen": [{"nearest_O_Å": 2.457, "its_metals": "Zn at 1.65 Å (3 O), Zn at 1.84 Å (4 O)", "Bader_charge_e": -0.42}], "atoms_within_3.5_Å_of_the_moving_H_xyz": "H 0.00 0.00 0.00; Zn 0.04 -1.48 0.72; Zn 0.19 1.26 1.32; O 1.29 -0.55 2.02; O -2.27 0.75 0.59; O 0.62 -1.20 -2.38; O -0.32 2.76 0.11; O 0.10 1.69 -2.45; O -0.08 -3.12 -0.19; Sn -2.04 2.32 -0.75; Zn -3.12 -0.47 -0.81; O -0.98 -1.80 2.56; Ga 2.42 -1.06 -1.96; O -1.06 0.79 3.05; O 2.95 -1.68 -0.35; Sn -2.59 -0.45 2.25; Ga 0.04 0.20 -3.46", "imaginary_wavenumber_cm⁻¹": 60}, "end": {"hydrogen_is": "H on metal", "hydrogen": [{"nearest_O_Å": 2.47, "its_metals": "Zn at 1.67 Å (3 O), Zn at 1.82 Å (4 O)", "Bader_charge_e": -0.46}]}, "end_over_the_start_eV": {"r²SCAN": 0.37, "HSE06": 0.34, "DD-PBE0": 0.34, "HISS": 0.35, "HSE06, relaxed": 0.33}, "barrier_eV": {"r²SCAN": 0.67, "HSE06": 0.64, "DD-PBE0": 0.65, "HISS": 0.64, "HSE06, relaxed": 0.64}, "barrier's_range_across_methods": {"eV": 0.04, "percent_of_their_mean": 6}, "zero-point_change_eV": -0.01, "rates": {"100 °C": {"prefactor_THz": 1.5, "log10_of_the_rate_per_second": {"r²SCAN": 3.1, "HSE06": 3.5, "DD-PBE0": 3.4, "HISS": 3.5, "HSE06, relaxed": 3.6}, "range_in_decades": 0.5, "H's_rate_over_D's": 1.2}, "250 °C": {"prefactor_THz": 1.3, "log10_of_the_rate_per_second": {"r²SCAN": 5.6, "HSE06": 5.9, "DD-PBE0": 5.9, "HISS": 5.9, "HSE06, relaxed": 6.0}, "range_in_decades": 0.4, "H's_rate_over_D's": 1.1}, "400 °C": {"prefactor_THz": 1.2, "log10_of_the_rate_per_second": {"r²SCAN": 7.0, "HSE06": 7.3, "DD-PBE0": 7.2, "HISS": 7.2, "HSE06, relaxed": 7.3}, "range_in_decades": 0.3, "H's_rate_over_D's": 1.1}}}, {"hop": "H moves among the metals", "saddles_on_the_way": 2, "H_moves_Å": [2.1], "film's_change": {"furthest_move": "Zn by 1.27 Å", "move_over_0.5_Å": "3 Zn, 2 Ga and 2 O", "bonds_broken": "2 Ga–O, 1 Sn–O and 2 Zn–O", "bonds_made": "2 Ga–O, 1 Sn–O and 3 Zn–O"}, "saddle": {"its_unstable_mode_moves_most": "H", "hydrogen": [{"nearest_O_Å": 2.008, "its_metals": "Ga at 1.51 Å (3 O)", "Bader_charge_e": -0.32}], "atoms_within_3.5_Å_of_the_moving_H_xyz": "H 0.00 0.00 0.00; Ga -0.25 1.45 0.35; O 1.72 -1.04 0.10; Ga -1.70 -1.12 -1.35; O -2.47 0.31 -0.59; Ga 0.80 -2.56 0.10; O -1.07 -2.48 -0.25; O -1.66 1.44 1.80; O 1.96 2.00 -0.71; O -0.62 2.71 -1.00; O -0.47 -1.26 -2.75; O 0.66 2.51 1.64; Sn 3.04 0.15 -0.60", "imaginary_wavenumber_cm⁻¹": 70}, "end": {"hydrogen_is": "H on metal", "hydrogen": [{"nearest_O_Å": 2.215, "its_metals": "Ga at 1.56 Å (4 O), Ga at 1.94 Å (4 O)", "Bader_charge_e": -0.41}]}, "end_over_the_start_eV": {"r²SCAN": 0.53, "HSE06": 0.48, "DD-PBE0": 0.48, "HISS": 0.52, "HSE06, relaxed": 0.47}, "barrier_eV": {"r²SCAN": 0.72, "HSE06": 0.7, "DD-PBE0": 0.7, "HISS": 0.69, "HSE06, relaxed": 0.69}, "barrier's_range_across_methods": {"eV": 0.03, "percent_of_their_mean": 4}, "zero-point_change_eV": -0.03, "rates": {"100 °C": {"prefactor_THz": 12.0, "log10_of_the_rate_per_second": {"r²SCAN": 3.4, "HSE06": 3.7, "DD-PBE0": 3.7, "HISS": 3.8, "HSE06, relaxed": 3.7}, "range_in_decades": 0.4, "H's_rate_over_D's": 1.0}, "250 °C": {"prefactor_THz": 12.0, "log10_of_the_rate_per_second": {"r²SCAN": 6.2, "HSE06": 6.4, "DD-PBE0": 6.3, "HISS": 6.4, "HSE06, relaxed": 6.4}, "range_in_decades": 0.3, "H's_rate_over_D's": 1.0}, "400 °C": {"prefactor_THz": 12.0, "log10_of_the_rate_per_second": {"r²SCAN": 7.7, "HSE06": 7.9, "DD-PBE0": 7.8, "HISS": 7.9, "HSE06, relaxed": 7.9}, "range_in_decades": 0.2, "H's_rate_over_D's": 1.0}}}, {"hop": "from H on metal to a hydroxyl", "saddles_on_the_way": 3, "H_moves_Å": [1.75], "film's_change": {"furthest_move": "O by 2.76 Å", "move_over_0.5_Å": "5 O, 1 Ga and 6 Zn", "bonds_broken": "2 Ga–O, 1 Sn–O and 6 Zn–O", "bonds_made": "1 Ga–O and 8 Zn–O"}, "saddle": {"its_unstable_mode_moves_most": "H", "hydrogen": [{"nearest_O_Å": 1.264, "next_O_Å": 2.53, "between_those_O_Å": 2.89, "nearest_O's_metals": "Ga at 1.91 Å (4 O), Ga at 1.91 Å (4 O)", "Bader_charge_e": 0.18}], "atoms_within_3.5_Å_of_the_moving_H_xyz": "H 0.00 0.00 0.00; O -0.40 -1.16 -0.30; Ga 0.05 1.85 0.12; Ga -1.49 -0.35 -1.65; Ga 1.39 -1.82 -0.11; O -2.15 1.09 -0.79; O -1.36 2.09 1.58; O 2.93 -0.80 0.00; O -0.32 -0.57 -3.07; O 1.34 -2.47 1.58; O -0.29 3.20 -1.22; Sn 3.19 0.93 -0.90", "imaginary_wavenumber_cm⁻¹": 1202}, "end": {"hydrogen_is": "a hydroxyl", "hydrogen": [{"nearest_O_Å": 0.967, "next_O_Å": 2.61, "between_those_O_Å": 2.8, "nearest_O's_metals": "Ga at 1.90 Å (4 O), Sn at 2.16 Å (6 O)", "Bader_charge_e": 0.58}], "trapped_electrons": {"of_the_highest_filled_level": "Ga with 4 O has 20% (and gains 0.61 e), Sn with 5 O has 13% (and gains 0.60 e)", "closest_of_those_metals": "Ga–Sn at 3.02 Å, against 3.45 in the perfect film"}}, "end_over_the_start_eV": {"r²SCAN": 1.58, "HSE06": 1.61, "DD-PBE0": 1.65, "HISS": 1.84, "HSE06, relaxed": 1.61}, "barrier_eV": {"r²SCAN": 2.76, "HSE06": 2.77, "DD-PBE0": 2.8, "HISS": 2.92, "HSE06, relaxed": 2.76}, "barrier's_range_across_methods": {"eV": 0.16, "percent_of_their_mean": 6}, "zero-point_change_eV": -0.05, "rates": {"100 °C": {"prefactor_THz": 820.0, "log10_of_the_rate_per_second": {"r²SCAN": -22.3, "HSE06": -22.5, "DD-PBE0": -22.9, "HISS": -24.5, "HSE06, relaxed": -22.4}, "range_in_decades": 2.2, "H's_rate_over_D's": 3.7}, "250 °C": {"prefactor_THz": 340.0, "log10_of_the_rate_per_second": {"r²SCAN": -12.0, "HSE06": -12.1, "DD-PBE0": -12.4, "HISS": -13.6, "HSE06, relaxed": -12.1}, "range_in_decades": 1.6, "H's_rate_over_D's": 2.2}, "400 °C": {"prefactor_THz": 240.0, "log10_of_the_rate_per_second": {"r²SCAN": -6.2, "HSE06": -6.3, "DD-PBE0": -6.6, "HISS": -7.5, "HSE06, relaxed": -6.3}, "range_in_decades": 1.2, "H's_rate_over_D's": 1.8}}}]}], "note_on_the_runs": "A run of rough relaxations has up to four, with the time of all and the steps of the longest.", "run_times": ["rough r²SCAN relaxations of a search, in our DFT code, 27 runs (165 atoms): 435 to 2,153 s each on 4 vCPUs (AMD EPYC, Intel Xeon).", "rough r²SCAN bands, with their saddles and descents, in our DFT code, 34 runs (165 atoms): 273 to 7,355 s each on 4 vCPUs (AMD EPYC, Intel Xeon).", "r²SCAN saddle search and single point, in our DFT code, 4 runs (165 atoms): 188 to 311 s each on 8 vCPUs (AMD EPYC, Intel Xeon).", "single points in HSE06, DD-PBE0, HISS, with the search for lower states, in our DFT code, 6 runs (165 atoms): 39 to 56 s each on one H100.", "HSE06 saddle search and single point, in our DFT code, 3 runs (165 atoms): 27 to 33 s each on one H100.", "r²SCAN relaxation and single point, in our DFT code, 3 runs (165 atoms): 178 to 657 s each on 8 vCPUs (AMD EPYC, Intel Xeon).", "HSE06 relaxation and single point, in our DFT code, 3 runs (165 atoms): 24 to 27 s each on one H100.", "the whole cell's rough r²SCAN force constants, by finite differences, in our DFT code, 4 runs (165 atoms): 175 to 214 s each on one H100."]}